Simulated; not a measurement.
{"series": "Cu clusters on bare hexagonal La₂O₃(0001)", "what_changes": "the number of atoms", "about": "These values are gathered from the members' own records, and the series may have further members that aren't given here. A pair of members is compared in the methods that have both. The methods disagree on it if two put it in opposite orders, each by more than any stated margin, and it's otherwise too close to tell if one is within that margin. Signs are counted likewise. A percentage is null where the mean size is within the margin. Agreement between methods doesn't show that they're right.", "quantities": [{"quantity": "heaped less flat, for the whole cluster (positive if flat is lower), in eV", "methods_and_checks": ["Slab DFT in our DFT code, on the lowest flat and heaped clusters that a search with learned potentials and DFT found. Each semilocal method relaxed those, and any hybrid's or VASP's values are single points. A positive binding is a gain. One that breaks or much stretches a bond of the slab counts as reacted, and is used only where no other was found, or where most clusters react. A cluster is heaped if an atom sits on top of others, or stands over 1.2 Å above one and clearly further from the slab, so an upright one counts. Any other is called flat, and can be tilted, puckered or even three-dimensional. Either may be a saddle. This method missed our own marks against measurements. In r²SCAN+rVV10, dimers' binding on metals had a median error of 47% (0.09 eV; always guessing the measured median gives 34%), too strong in 6 of 14, with the right sign in 10 of 11 changes over 0.1 eV. Lone atoms' binding, nearly all on metals, had a median error of 26% (0.53 eV; always guessing the measured median gives 15%), too strong in 21 of 26, with the right sign in 48 of 62 changes over 0.1 eV. Whether the flat cluster of six is the lower gave the observed wetting in 50 of 59 pairs, and wrongly said 'wets' in 9 and 'does not wet' in 0, while guessing that metals alone are wetted gets 50. No nitride, silica or passivated face was among these. The search can miss a form's lowest cluster, and the slab, its mesh or a sheet's cell can be too small. A search of twice the effort from another seed, on 25 random pairs whose surface mostly stays intact, ended over 0.1 eV lower for 8 of 129 structures and as much higher for 1 (by at most 1.2 eV, or 11% of that one's binding against free atoms). It found 6 forms that the first hadn't, and missed 3. With a denser mesh (and a metal one layer thicker) or a wider sheet, the binding per atom of 12 clusters of four against free atoms moved by at most 0.09 eV (2%). Heaped less flat moved by at most 0.11 eV (10% of its mean size), but for one case whose new search missed the lowest heap, by 2.0 eV."], "members": [{"member": "2 atoms", "r²SCAN+rVV10": 0.32, "PBEsol": 0.29, "rev-vdW-DF2": 0.12, "HSE06+D3(BJ)": 0.09}, {"member": "3 atoms", "r²SCAN+rVV10": 0.39, "PBEsol": 0.39, "rev-vdW-DF2": 0.29}, {"member": "4 atoms", "r²SCAN+rVV10": 0.34, "PBEsol": 0.32, "rev-vdW-DF2": 0.2, "HSE06+D3(BJ)": 0.25}, {"member": "5 atoms", "r²SCAN+rVV10": 0.09, "PBEsol": 0.05, "rev-vdW-DF2": 0.03}, {"member": "6 atoms", "r²SCAN+rVV10": 0.14, "PBEsol": 0.07, "rev-vdW-DF2": 0.28, "HSE06+D3(BJ)": 0.19}], "agreement": {"margin": 0.05, "all methods": {"on_each_member's_sign": {"agree": 4, "disagree": 0, "too_close_to_tell": 1}, "on_each_pair's_order": {"agree": 4, "disagree": 2, "too_close_to_tell": 4}}, "PBEsol against r²SCAN+rVV10": {"on_each_member's_sign": {"agree": 4, "disagree": 0, "too_close_to_tell": 1}, "on_each_pair's_order": {"agree": 7, "disagree": 0, "too_close_to_tell": 3}, "mean_difference": -0.032, "mean_absolute_difference_as_percent_of_the_mean_size": 12.5, "mean_absolute_difference_in_changes_between_members_as_percent_of_their_mean_size": 20.0}, "rev-vdW-DF2 against r²SCAN+rVV10": {"on_each_member's_sign": {"agree": 4, "disagree": 0, "too_close_to_tell": 1}, "on_each_pair's_order": {"agree": 4, "disagree": 2, "too_close_to_tell": 4}, "mean_difference": -0.072, "mean_absolute_difference_as_percent_of_the_mean_size": 50.0, "mean_absolute_difference_in_changes_between_members_as_percent_of_their_mean_size": 95.0}, "HSE06+D3(BJ) against r²SCAN+rVV10": {"on_each_member's_sign": {"agree": 3, "disagree": 0}, "on_each_pair's_order": {"agree": 1, "disagree": 1, "too_close_to_tell": 1}, "mean_difference": -0.09, "mean_absolute_difference_as_percent_of_the_mean_size": 46.2, "mean_absolute_difference_in_changes_between_members_as_percent_of_their_mean_size": 140.0}}}, {"quantity": "binding of the last atom, against a lone adatom, in eV", "methods_and_checks": ["Slab DFT in our DFT code, on the lowest flat and heaped clusters that a search with learned potentials and DFT found. Each semilocal method relaxed those, and any hybrid's or VASP's values are single points. A positive binding is a gain. One that breaks or much stretches a bond of the slab counts as reacted, and is used only where no other was found, or where most clusters react. A cluster is heaped if an atom sits on top of others, or stands over 1.2 Å above one and clearly further from the slab, so an upright one counts. Any other is called flat, and can be tilted, puckered or even three-dimensional. Either may be a saddle. This method missed our own marks against measurements. In r²SCAN+rVV10, dimers' binding on metals had a median error of 47% (0.09 eV; always guessing the measured median gives 34%), too strong in 6 of 14, with the right sign in 10 of 11 changes over 0.1 eV. Lone atoms' binding, nearly all on metals, had a median error of 26% (0.53 eV; always guessing the measured median gives 15%), too strong in 21 of 26, with the right sign in 48 of 62 changes over 0.1 eV. Whether the flat cluster of six is the lower gave the observed wetting in 50 of 59 pairs, and wrongly said 'wets' in 9 and 'does not wet' in 0, while guessing that metals alone are wetted gets 50. No nitride, silica or passivated face was among these. The search can miss a form's lowest cluster, and the slab, its mesh or a sheet's cell can be too small. A search of twice the effort from another seed, on 25 random pairs whose surface mostly stays intact, ended over 0.1 eV lower for 8 of 129 structures and as much higher for 1 (by at most 1.2 eV, or 11% of that one's binding against free atoms). It found 6 forms that the first hadn't, and missed 3. With a denser mesh (and a metal one layer thicker) or a wider sheet, the binding per atom of 12 clusters of four against free atoms moved by at most 0.09 eV (2%). Heaped less flat moved by at most 0.11 eV (10% of its mean size), but for one case whose new search missed the lowest heap, by 2.0 eV."], "members": [{"member": "2 atoms", "r²SCAN+rVV10": 1.69, "PBEsol": 1.95, "rev-vdW-DF2": 1.71, "HSE06+D3(BJ)": 1.55}, {"member": "3 atoms", "r²SCAN+rVV10": 1.29, "PBEsol": 1.37, "rev-vdW-DF2": 1.18}, {"member": "4 atoms", "r²SCAN+rVV10": 1.82, "PBEsol": 2.03, "rev-vdW-DF2": 1.81}, {"member": "5 atoms", "r²SCAN+rVV10": 1.66, "PBEsol": 1.71, "rev-vdW-DF2": 1.45}, {"member": "6 atoms", "r²SCAN+rVV10": 2.04, "PBEsol": 2.18, "rev-vdW-DF2": 2.11}], "agreement": {"margin": 0.05, "all methods": {"on_each_member's_sign": {"agree": 5, "disagree": 0}, "on_each_pair's_order": {"agree": 9, "disagree": 0, "too_close_to_tell": 1}}, "PBEsol against r²SCAN+rVV10": {"on_each_member's_sign": {"agree": 5, "disagree": 0}, "on_each_pair's_order": {"agree": 9, "disagree": 0, "too_close_to_tell": 1}, "mean_difference": 0.148, "mean_absolute_difference_as_percent_of_the_mean_size": 8.7, "mean_absolute_difference_in_changes_between_members_as_percent_of_their_mean_size": 33.1}, "rev-vdW-DF2 against r²SCAN+rVV10": {"on_each_member's_sign": {"agree": 5, "disagree": 0}, "on_each_pair's_order": {"agree": 9, "disagree": 0, "too_close_to_tell": 1}, "mean_difference": -0.048, "mean_absolute_difference_as_percent_of_the_mean_size": 4.9, "mean_absolute_difference_in_changes_between_members_as_percent_of_their_mean_size": 41.6}}}, {"quantity": "energy per atom over the bulk metal, in eV", "methods_and_checks": ["Slab DFT in our DFT code, on the lowest flat and heaped clusters that a search with learned potentials and DFT found. Each semilocal method relaxed those, and any hybrid's or VASP's values are single points. A positive binding is a gain. One that breaks or much stretches a bond of the slab counts as reacted, and is used only where no other was found, or where most clusters react. A cluster is heaped if an atom sits on top of others, or stands over 1.2 Å above one and clearly further from the slab, so an upright one counts. Any other is called flat, and can be tilted, puckered or even three-dimensional. Either may be a saddle. This method missed our own marks against measurements. In r²SCAN+rVV10, dimers' binding on metals had a median error of 47% (0.09 eV; always guessing the measured median gives 34%), too strong in 6 of 14, with the right sign in 10 of 11 changes over 0.1 eV. Lone atoms' binding, nearly all on metals, had a median error of 26% (0.53 eV; always guessing the measured median gives 15%), too strong in 21 of 26, with the right sign in 48 of 62 changes over 0.1 eV. Whether the flat cluster of six is the lower gave the observed wetting in 50 of 59 pairs, and wrongly said 'wets' in 9 and 'does not wet' in 0, while guessing that metals alone are wetted gets 50. No nitride, silica or passivated face was among these. The search can miss a form's lowest cluster, and the slab, its mesh or a sheet's cell can be too small. A search of twice the effort from another seed, on 25 random pairs whose surface mostly stays intact, ended over 0.1 eV lower for 8 of 129 structures and as much higher for 1 (by at most 1.2 eV, or 11% of that one's binding against free atoms). It found 6 forms that the first hadn't, and missed 3. With a denser mesh (and a metal one layer thicker) or a wider sheet, the binding per atom of 12 clusters of four against free atoms moved by at most 0.09 eV (2%). Heaped less flat moved by at most 0.11 eV (10% of its mean size), but for one case whose new search missed the lowest heap, by 2.0 eV."], "members": [{"member": "2 atoms", "r²SCAN+rVV10": 1.89, "PBEsol": 1.85, "rev-vdW-DF2": 1.66}, {"member": "3 atoms", "r²SCAN+rVV10": 1.74, "PBEsol": 1.72, "rev-vdW-DF2": 1.55}, {"member": "4 atoms", "r²SCAN+rVV10": 1.54, "PBEsol": 1.49, "rev-vdW-DF2": 1.34}, {"member": "5 atoms", "r²SCAN+rVV10": 1.44, "PBEsol": 1.41, "rev-vdW-DF2": 1.28}, {"member": "6 atoms", "r²SCAN+rVV10": 1.32, "PBEsol": 1.29, "rev-vdW-DF2": 1.14}], "agreement": {"margin": 0.04, "all methods": {"on_each_member's_sign": {"agree": 5, "disagree": 0}, "on_each_pair's_order": {"agree": 10, "disagree": 0}}, "PBEsol against r²SCAN+rVV10": {"on_each_member's_sign": {"agree": 5, "disagree": 0}, "on_each_pair's_order": {"agree": 10, "disagree": 0}, "mean_difference": -0.034, "mean_absolute_difference_as_percent_of_the_mean_size": 2.1, "mean_absolute_difference_in_changes_between_members_as_percent_of_their_mean_size": 4.9}, "rev-vdW-DF2 against r²SCAN+rVV10": {"on_each_member's_sign": {"agree": 5, "disagree": 0}, "on_each_pair's_order": {"agree": 10, "disagree": 0}, "mean_difference": -0.192, "mean_absolute_difference_as_percent_of_the_mean_size": 12.1, "mean_absolute_difference_in_changes_between_members_as_percent_of_their_mean_size": 11.1}}}]}